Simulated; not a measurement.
{"series": "Diffusion of Y along interfaces of Mo (bcc)", "what_changes": "the liner or cap", "about": "These values are gathered from the members' own records, and the series may have further members that aren't given here. A pair of members is compared in the methods that have both. The methods disagree on it if two put it in opposite orders, each by more than any stated margin, and it's otherwise too close to tell if one is within that margin. Signs are counted likewise. A percentage is null where the mean size is within the margin. Agreement between methods doesn't show that they're right.", "quantities": [{"quantity": "activation energy in the easiest direction, in eV", "methods_and_checks": ["r²SCAN forms and saddles in the DFT code, from a learned potential's search, with the other methods as single points on those structures, scaled to their own lattices. They're at 0 K, with one defect in a small periodic cell. Each activation energy counts from the lowest state in its own cell, so an interface that binds the mover can have a higher one than the crystal and still carry more. H, B, C, N and O were made to travel only as interstitials. Guests weren't tried inside the liner or cap. This sort missed its lab check, of activation energies along wires' interfaces. Differences between liners or caps were off by 0.39 eV, or 128% of their measured size. Real liners and caps are often amorphous, and ours are crystals."], "members": [{"member": "coincidence interface of Mo(001) with TiN(001)", "r²SCAN": 3.0, "PBEsol": 2.94, "RPBE": 2.83}, {"member": "coincidence interface of Mo(110) with Ti-terminated TiN(111)", "r²SCAN": 4.35, "PBEsol": 4.37, "RPBE": 4.06}, {"member": "coincidence interface of Mo(110) with β-Si3N4(0001)", "note": "For Y as an interstitial, or on a site beside an interstitial Mo atom, at the interface: in this narrow cell it can travel through its periodic image, by a closed row of displaced atoms or by leaving a part of itself behind, which is no lone defect's route. Such forms, and the hops whose proposed paths do so, were set aside. For Y as an interstitial, or on a site beside an interstitial Mo atom, at the interface: it probably lies lower just beyond the searched zone, so it may not stay at the interface.", "r²SCAN": 5.04, "PBEsol": 5.01, "RPBE": 4.6}], "agreement": {"margin": 0.05, "all methods": {"on_each_member's_sign": {"agree": 3, "disagree": 0}, "on_each_pair's_order": {"agree": 3, "disagree": 0}}, "PBEsol against r²SCAN": {"on_each_member's_sign": {"agree": 3, "disagree": 0}, "on_each_pair's_order": {"agree": 3, "disagree": 0}, "mean_difference": -0.0233, "mean_absolute_difference_as_percent_of_the_mean_size": 0.9, "mean_absolute_difference_in_changes_between_members_as_percent_of_their_mean_size": 3.9}, "RPBE against r²SCAN": {"on_each_member's_sign": {"agree": 3, "disagree": 0}, "on_each_pair's_order": {"agree": 3, "disagree": 0}, "mean_difference": -0.3, "mean_absolute_difference_as_percent_of_the_mean_size": 7.3, "mean_absolute_difference_in_changes_between_members_as_percent_of_their_mean_size": 13.2}}}, {"quantity": "segregation energy of the lowest state, in eV (negative where it's bound)", "methods_and_checks": ["r²SCAN forms and saddles in the DFT code, from a learned potential's search, with the other methods as single points on those structures, scaled to their own lattices. They're at 0 K, with one defect in a small periodic cell. Each activation energy counts from the lowest state in its own cell, so an interface that binds the mover can have a higher one than the crystal and still carry more. H, B, C, N and O were made to travel only as interstitials. Guests weren't tried inside the liner or cap. This sort missed its lab check, of activation energies along wires' interfaces. Differences between liners or caps were off by 0.39 eV, or 128% of their measured size. Real liners and caps are often amorphous, and ours are crystals."], "members": [{"member": "coincidence interface of Mo(001) with TiN(001)", "r²SCAN": -2.63, "PBEsol": -2.47, "RPBE": -2.45}, {"member": "coincidence interface of Mo(110) with Ti-terminated TiN(111)", "r²SCAN": -0.14, "PBEsol": -0.14, "RPBE": -0.12}, {"member": "coincidence interface of Mo(110) with β-Si3N4(0001)", "note": "For Y as an interstitial, or on a site beside an interstitial Mo atom, at the interface: in this narrow cell it can travel through its periodic image, by a closed row of displaced atoms or by leaving a part of itself behind, which is no lone defect's route. Such forms, and the hops whose proposed paths do so, were set aside. For Y as an interstitial, or on a site beside an interstitial Mo atom, at the interface: it probably lies lower just beyond the searched zone, so it may not stay at the interface.", "r²SCAN": -3.19, "PBEsol": -2.9, "RPBE": -2.87}], "agreement": {"margin": 0.05, "all methods": {"on_each_member's_sign": {"agree": 3, "disagree": 0}, "on_each_pair's_order": {"agree": 3, "disagree": 0}}, "PBEsol against r²SCAN": {"on_each_member's_sign": {"agree": 3, "disagree": 0}, "on_each_pair's_order": {"agree": 3, "disagree": 0}, "mean_difference": 0.15, "mean_absolute_difference_as_percent_of_the_mean_size": 7.6, "mean_absolute_difference_in_changes_between_members_as_percent_of_their_mean_size": 9.5}, "RPBE against r²SCAN": {"on_each_member's_sign": {"agree": 3, "disagree": 0}, "on_each_pair's_order": {"agree": 3, "disagree": 0}, "mean_difference": 0.173, "mean_absolute_difference_as_percent_of_the_mean_size": 8.7, "mean_absolute_difference_in_changes_between_members_as_percent_of_their_mean_size": 9.8}}}, {"quantity": "activation energy in the easiest direction less the perfect crystal's, in eV", "methods_and_checks": ["r²SCAN forms and saddles in the DFT code, from a learned potential's search, with the other methods as single points on those structures, scaled to their own lattices. They're at 0 K, with one defect in a small periodic cell. Each activation energy counts from the lowest state in its own cell, so an interface that binds the mover can have a higher one than the crystal and still carry more. H, B, C, N and O were made to travel only as interstitials. Guests weren't tried inside the liner or cap. This sort missed its lab check, of activation energies along wires' interfaces. Differences between liners or caps were off by 0.39 eV, or 128% of their measured size. Real liners and caps are often amorphous, and ours are crystals."], "members": [{"member": "coincidence interface of Mo(001) with TiN(001)", "r²SCAN": -1.13, "PBEsol": -1.05, "RPBE": -0.87}, {"member": "coincidence interface of Mo(110) with Ti-terminated TiN(111)", "r²SCAN": 0.22, "PBEsol": 0.38, "RPBE": 0.35}, {"member": "coincidence interface of Mo(110) with β-Si3N4(0001)", "note": "For Y as an interstitial, or on a site beside an interstitial Mo atom, at the interface: in this narrow cell it can travel through its periodic image, by a closed row of displaced atoms or by leaving a part of itself behind, which is no lone defect's route. Such forms, and the hops whose proposed paths do so, were set aside. For Y as an interstitial, or on a site beside an interstitial Mo atom, at the interface: it probably lies lower just beyond the searched zone, so it may not stay at the interface.", "r²SCAN": 0.91, "PBEsol": 1.02, "RPBE": 0.89}], "agreement": {"margin": 0.05, "all methods": {"on_each_member's_sign": {"agree": 3, "disagree": 0}, "on_each_pair's_order": {"agree": 3, "disagree": 0}}, "PBEsol against r²SCAN": {"on_each_member's_sign": {"agree": 3, "disagree": 0}, "on_each_pair's_order": {"agree": 3, "disagree": 0}, "mean_difference": 0.117, "mean_absolute_difference_as_percent_of_the_mean_size": 15.5, "mean_absolute_difference_in_changes_between_members_as_percent_of_their_mean_size": 3.9}, "RPBE against r²SCAN": {"on_each_member's_sign": {"agree": 3, "disagree": 0}, "on_each_pair's_order": {"agree": 3, "disagree": 0}, "mean_difference": 0.123, "mean_absolute_difference_as_percent_of_the_mean_size": 18.1, "mean_absolute_difference_in_changes_between_members_as_percent_of_their_mean_size": 13.7}}}, {"quantity": "activation energy of that mover's dilute flux in the easiest direction less the perfect crystal's, in eV (with the segregation energy counted)", "methods_and_checks": ["r²SCAN forms and saddles in the DFT code, from a learned potential's search, with the other methods as single points on those structures, scaled to their own lattices. They're at 0 K, with one defect in a small periodic cell. Each activation energy counts from the lowest state in its own cell, so an interface that binds the mover can have a higher one than the crystal and still carry more. H, B, C, N and O were made to travel only as interstitials. Guests weren't tried inside the liner or cap. This sort missed its lab check, of activation energies along wires' interfaces. Differences between liners or caps were off by 0.39 eV, or 128% of their measured size. Real liners and caps are often amorphous, and ours are crystals."], "members": [{"member": "coincidence interface of Mo(001) with TiN(001)", "r²SCAN": -3.76, "PBEsol": -3.53, "RPBE": -3.33}, {"member": "coincidence interface of Mo(110) with Ti-terminated TiN(111)", "r²SCAN": 0.09, "PBEsol": 0.24, "RPBE": 0.24}, {"member": "coincidence interface of Mo(110) with β-Si3N4(0001)", "note": "For Y as an interstitial, or on a site beside an interstitial Mo atom, at the interface: in this narrow cell it can travel through its periodic image, by a closed row of displaced atoms or by leaving a part of itself behind, which is no lone defect's route. Such forms, and the hops whose proposed paths do so, were set aside. For Y as an interstitial, or on a site beside an interstitial Mo atom, at the interface: it probably lies lower just beyond the searched zone, so it may not stay at the interface.", "r²SCAN": -2.28, "PBEsol": -1.88, "RPBE": -1.98}], "agreement": {"margin": 0.05, "all methods": {"on_each_member's_sign": {"agree": 3, "disagree": 0}, "on_each_pair's_order": {"agree": 3, "disagree": 0}}, "PBEsol against r²SCAN": {"on_each_member's_sign": {"agree": 3, "disagree": 0}, "on_each_pair's_order": {"agree": 3, "disagree": 0}, "mean_difference": 0.26, "mean_absolute_difference_as_percent_of_the_mean_size": 12.7, "mean_absolute_difference_in_changes_between_members_as_percent_of_their_mean_size": 6.5}, "RPBE against r²SCAN": {"on_each_member's_sign": {"agree": 3, "disagree": 0}, "on_each_pair's_order": {"agree": 3, "disagree": 0}, "mean_difference": 0.293, "mean_absolute_difference_as_percent_of_the_mean_size": 14.4, "mean_absolute_difference_in_changes_between_members_as_percent_of_their_mean_size": 7.3}}}]}